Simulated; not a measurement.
{"material": "amorphous Al₅₁Si₄₉ oxynitride with 28% N", "family": "silicate, aluminate and oxynitride glasses", "design": {"Al": 51, "Mg": 0, "Sr": 0, "La": 0, "Y": 0, "Sc": 0, "Ta": 0, "Ti": 0, "nitrogen": 28}, "nominal_atomic_percent": {"Al": 20.15, "Si": 19.36, "O": 43.55, "N": 16.94}, "method": "One small cell of this glass, which a learned potential quenched from the melt. r²SCAN in the DFT code relaxed the atoms without spin, in a cell whose volume the potential had set, and HSE06 was run on the result. A gap lies between a cell's highest filled and lowest empty levels at Γ, so tail and defect states count. The formation energy is from the elements' crystals and O₂ and N₂ molecules, with no correction. The quench is many orders of magnitude faster than any real melt's, and the glass has no hydrogen or pores, so a deposited film may be denser or lighter. This composition may crystallise, unmix or lose nitrogen when it is really melted.", "check_against_measurements": "None of these values has been checked against measurements.", "atoms_in_the_cell": {"Al": 16, "N": 14, "O": 35, "Si": 16}, "shows_crystalline_order": false, "formation_energy_ev_per_atom": -2.409, "r2scan_gap_ev": 3.904, "hse06_gap_ev": 4.836, "relaxation": {"converged": true, "steps": 9, "energy_change_ev": -0.098, "largest_force_left_ev_per_angstrom": 0.012}, "structure_from_the_learned_potential": {"cubic_cell_side_angstrom": 9.939, "positions_angstrom": {"Al": [[9.676, 3.123, 4.448], [7.014, 5.388, 0.194], [6.851, 8.266, 9.912], [9.033, 0.707, 5.456], [7.593, 5.084, 3.174], [4.604, 2.375, 6.246], [7.171, 3.147, 5.702], [1.356, 2.079, 6.656], [0.106, 0.892, 2.241], [0.032, 8.383, 9.122], [4.087, 9.284, 4.774], [6.658, 1.376, 8.512], [2.044, 6.429, 1.226], [0.367, 5.984, 3.753], [2.404, 4.668, 5.921], [4.845, 7.557, 1.864]], "N": [[3.284, 3.152, 9.493], [6.508, 4.925, 5.975], [1.14, 4.872, 0.515], [0.708, 7.842, 7.442], [5.677, 5.252, 3.377], [1.047, 2.51, 8.535], [3.13, 1.688, 7.026], [7.337, 7.55, 6.282], [1.861, 5.08, 7.693], [4.362, 2.971, 2.22], [1.743, 6.827, 2.955], [8.233, 4.762, 1.403], [1.363, 6.131, 5.338], [8.56, 6.479, 3.87]], "O": [[3.651, 8.414, 0.991], [8.194, 2.029, 8.97], [9.767, 1.403, 3.896], [7.642, 0.227, 6.388], [5.501, 1.661, 9.795], [7.257, 8.953, 3.945], [6.042, 6.807, 0.653], [6.453, 9.367, 8.465], [8.604, 0.017, 1.877], [3.991, 0.861, 3.967], [1.397, 7.918, 0.272], [0.69, 0.469, 6.358], [2.758, 0.322, 9.428], [8.452, 7.786, 9.6], [0.067, 0.179, 9.378], [4.017, 3.969, 5.583], [0.354, 4.233, 3.055], [9.885, 2.403, 1.078], [5.582, 4.296, 0.624], [1.305, 3.305, 5.401], [2.389, 8.611, 5.245], [9.558, 8.758, 5.046], [6.409, 1.231, 2.717], [7.074, 5.646, 8.45], [9.116, 5.572, 6.862], [6.124, 2.353, 7.151], [4.119, 7.969, 3.566], [6.208, 8.938, 1.538], [8.841, 2.428, 6.001], [3.883, 6.264, 5.248], [5.131, 9.247, 6.144], [8.012, 3.661, 4.114], [5.715, 2.443, 4.776], [1.618, 0.157, 1.872], [3.783, 5.865, 1.589]], "Si": [[4.763, 4.662, 2.103], [2.343, 9.259, 0.722], [6.589, 9.017, 6.791], [4.679, 2.859, 0.483], [7.488, 5.93, 6.936], [7.171, 9.776, 2.535], [9.683, 1.734, 9.404], [0.703, 6.176, 6.982], [8.155, 7.816, 4.746], [9.801, 4.154, 1.425], [0.945, 8.803, 6.095], [1.823, 4.095, 9.088], [2.692, 7.099, 4.322], [5.079, 1.883, 3.363], [2.776, 1.732, 8.664], [5.134, 5.173, 5.04]]}}, "structure_relaxed_by_dft": {"cubic_cell_side_angstrom": 9.939, "positions_angstrom": {"Al": [[9.697, 3.134, 4.453], [7.017, 5.411, 0.187], [6.86, 8.268, 9.924], [9.049, 0.719, 5.454], [7.594, 5.063, 3.176], [4.621, 2.36, 6.276], [7.196, 3.145, 5.712], [1.369, 2.091, 6.649], [0.104, 0.879, 2.233], [0.011, 8.385, 9.12], [4.095, 9.27, 4.763], [6.666, 1.381, 8.529], [2.042, 6.438, 1.223], [0.349, 6.01, 3.753], [2.439, 4.717, 5.922], [4.847, 7.576, 1.882]], "N": [[3.286, 3.161, 9.491], [6.516, 4.923, 5.979], [1.12, 4.879, 0.502], [0.658, 7.835, 7.435], [5.687, 5.217, 3.392], [1.06, 2.5, 8.53], [3.135, 1.691, 7.042], [7.334, 7.561, 6.273], [1.855, 5.087, 7.687], [4.399, 2.967, 2.215], [1.709, 6.863, 2.937], [8.23, 4.77, 1.399], [1.32, 6.14, 5.339], [8.544, 6.477, 3.866]], "O": [[3.633, 8.393, 1.006], [8.196, 2.043, 8.986], [9.757, 1.413, 3.883], [7.636, 0.244, 6.348], [5.497, 1.657, 9.803], [7.231, 8.942, 3.924], [6.056, 6.822, 0.711], [6.484, 9.38, 8.45], [8.617, 9.922, 1.867], [4.04, 0.803, 3.888], [1.391, 7.92, 0.251], [0.708, 0.459, 6.347], [2.766, 0.332, 9.454], [8.453, 7.77, 9.635], [0.06, 0.18, 9.377], [4.032, 3.934, 5.615], [0.339, 4.25, 3.054], [9.894, 2.399, 1.074], [5.574, 4.311, 0.607], [1.323, 3.331, 5.409], [2.388, 8.588, 5.226], [9.548, 8.763, 5.019], [6.475, 1.271, 2.723], [7.011, 5.734, 8.45], [9.094, 5.556, 6.918], [6.139, 2.37, 7.175], [4.137, 7.927, 3.589], [6.189, 8.99, 1.518], [8.88, 2.431, 6.008], [3.808, 6.17, 5.224], [5.137, 9.261, 6.137], [8.024, 3.656, 4.14], [5.717, 2.419, 4.793], [1.614, 0.139, 1.884], [3.764, 5.845, 1.616]], "Si": [[4.775, 4.66, 2.102], [2.335, 9.25, 0.719], [6.599, 9.029, 6.78], [4.689, 2.871, 0.471], [7.474, 5.945, 6.939], [7.181, 9.782, 2.52], [9.69, 1.738, 9.403], [0.681, 6.167, 6.976], [8.134, 7.814, 4.73], [9.793, 4.155, 1.432], [0.931, 8.781, 6.082], [1.822, 4.102, 9.082], [2.671, 7.085, 4.301], [5.115, 1.876, 3.358], [2.76, 1.731, 8.678], [5.137, 5.132, 5.043]]}}, "run_times": ["a learned potential's quench at 7 K/ps in LAMMPS, 4 melts to a run, 4 runs (400 to 402 atoms): 5,157 to 5,577 s each on 4 vCPUs (AMD EPYC).", "a learned potential's quench of 6 small cells in LAMMPS (81 atoms): 384 s on 4 vCPUs (AMD EPYC).", "r²SCAN relaxation, 6 runs (81 atoms): 18 to 48 s each on 16 vCPUs (AMD EPYC).", "r²SCAN single point, 6 runs (81 atoms): 6 to 10 s each on 16 vCPUs (AMD EPYC).", "HSE06 single point, 6 runs (81 atoms): 12 to 24 s each on 16 vCPUs (AMD EPYC, Intel Xeon)."]}